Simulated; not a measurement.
{"series": "Thermal ALD from Ir(MeCp)(cod) and O2", "what_changes": "the film or its face", "about": "These values are gathered from the members' own records, and the series may have further members that aren't given here. A pair of members is compared in the methods that have both. The methods disagree on it if two put it in opposite orders, each by more than any stated margin, and it's otherwise too close to tell if one is within that margin. Signs are counted likewise. A percentage is null where the mean size is within the margin. Agreement between methods doesn't show that they're right.", "quantities": [{"quantity": "the lowest temperature at which the film grows, limited or not, in K", "methods_and_checks": ["Our own mean-field simulations of thermal ALD on one face of the film, every 25 °C from 50 to 650 °C, with rate constants from plane-wave DFT: rev-vdW-DF2's structures and vibrations, and each functional's single points. Doses are 10 Pa of the precursor for 2 s and 100 Pa of each co-reactant for 10 s. optB88-vdW is close kin to rev-vdW-DF2, and RPBE has no dispersion, which can give a molecule a false barrier to landing. The model has only the film's own surface and buries free carbon only where a quantity says so, so it can miss the decomposition that ends a real window. It assumes that by-products never return, so that an uphill cycle can run, that a dose of Si or B limits itself, and that just one layer of a compound film can react in a cycle, and mixes freely. It also assumes that H and a co-reactant's own species don't crowd the precursor's, though in DFT's layers they do. Many windows rest on that, so a note gives rev-vdW-DF2's value with shared crowding where it differs. Each cycle has its own list of steps, whose choice can change a carbon-bearing precursor's growth hundreds of times, and decide whether there is any. A full layer can jam, since a step's products need their whole size in it, which can give a false lack of growth. Growth can be very sensitive to those sizes: making one residue 7% smaller cut one cycle's a hundredfold, and giving fragments that differ only in H their own sizes, in place of one, moved some onsets by over 200 K, in several functionals alike. Growth counts as the film's where it's near its composition, the precursor doesn't go on depositing with its residues, and no one foreign solid stays favoured, with over one atom a nm² of its foreign elements on the face, through all the doses (in unlimited growth, the precursor's) of the last cycle, or of most of the last ones where they swing. One usually is after some dose, so a real film may be impure. Growth doesn't count as self-limited where a longer dose of the precursor, or of a co-reactant with Al or Zn, was found to raise the deposit steeply, to several layers. All four functionals put every checked deposition from a halide, a carbonyl or RuO4 too far uphill, by about half of its enthalpy's mean size, so a lack of growth, or etching, may be false even where they agree. This model missed our pass mark against published processes (70% of each outcome right, and temperatures within 50 K, better than guessing their median and 75% in order). So did an earlier version, whose cases guided its changes. It ran at its own doses, on flat faces, and is fitted to no case, but wasn't built blind to any. Growth counted, self-limited or not, at any temperature that the paper tried, unless one foreign solid stayed favoured. The figures are rev-vdW-DF2's. Its new cases are too few for a pass. Of 6 processes that grew the metal, it grew it in 3, but all of those are just old cases with one more dose. In 6 that grew an oxide or a nitride, it grew no metal, but nothing else either. For 7 precursors, its temperatures of decomposition were a mean 219 K from the published ones (42% of the absolute temperature; +162 K with its sign), or 120 K (23%; +40 K) if their carbon can become graphite, against 85 K for guessing their median. Many of the published ones are only upper bounds, and one is disputed. On the old cases, which are no test of the changes, it grew the metal in 19 of the 24 that did (RPBE in 4, and rev-vdW-DF2 in 2 if every adsorbate crowds every other), and wrongly in 3 of the 11 that didn't. It was off by 78 K (16%; +58 K) in 18 lowest reported temperatures of growth, against 47 K for guessing, and by 267 K (50%; +255 K) in 8 of decomposition, or 126 K (24%; +37 K) with graphite, against 86 K. Temperatures outside 50 to 650 °C count as those ends, and without graphite 9 of the 15 precursors didn't decompose below 650 °C. Most of the processes that grew the metal burn the ligands of Ru, Rh or Ir, and none confirms the model's growth from a chloride, or of a silicide or an aluminide. The model also missed our pass mark on published processes for Co, Cu, Ni, Pt, W and four nitrides, with no silicide or aluminide among them. They were listed beforehand, but the model was then changed after runs on closely related cycles, and a few weren't calculated. In rev-vdW-DF2 it grew the metal in 13 of 15 that did (7 if every adsorbate crowds every other, and 4 in RPBE), though two of those were only a Cu precursor's own decomposition. The count stayed at 13 until more of nitrogen's steps were added, which made it 14, but that came after these results had been seen, so the gain is no test. It grew the metal in just 2 of 12 more that had been set aside as poorer tests. It grew a conducting nitride in 2 of 10 that did, and only from 450 °C. Of 28 that gave an oxide, another nitride or nothing, it wrongly grew the conductor in 11 (4 with that crowding), and nothing in 14. With O₂ or O₃ as the only co-reactant, all 12 processes of Co, Cu, Ni and W really gave oxides, but it gave the metal in 7. It was off by a mean 122 K (23% of the absolute temperature; +89 K with its sign) in 11 lowest reported temperatures of growth, most of all on the nitrides, against 79 K for guessing their median. In 11 temperatures of decomposition, many only bounds and none on Cu or Ni, it was off by 264 K (51%; +264 K), or 135 K (26%; +84 K) with graphite, against 66 K. Those figures count as 650 °C the 2 that didn't grow below that, and the 7 that didn't decompose (1 with graphite)."], "members": [{"member": "Ir(100)", "note": "None up to 923 K in RPBE. With shared crowding, none. At 300 °C rev-vdW-DF2 favours solid C after Ir(MeCp)(cod), by 0.84 eV an atom; and IrO2 after O2, by 0.42 eV an atom. The model keeps such atoms on top, for another dose to remove, so a real film may be less pure, or that solid. The precursor's carbon has no sink in the model's main runs, so any that stays shuts the face, and limits the growth by assumption. A lack of deposition by the precursor alone, or a window's upper end, is therefore no sign that it's stable. In the other limit, if its carbon can also become graphite with no barrier, which may be too easy, the precursor alone first goes on depositing at 325 °C in rev-vdW-DF2. Only bare C atoms and chains become graphite, so any other fragments can jam the face, and delay that by over 100 K. IrO2 or IrO3 leaves as fast as its vapour pressure in the model allows at 325 to 650 °C in rev-vdW-DF2; 500 to 650 °C in r²SCAN+rVV10; 350 to 650 °C in optB88-vdW. That rate is an upper bound, and the pressure can be several powers of ten off, so any etching, onset or end of growth there is unsure. At 250 °C in r²SCAN+rVV10; 225 °C in optB88-vdW the cycles don't settle, but swing, and their mean is given. Such swings need the model's uniform layer, and may not be real. Up to 400 °C the film is etched as IrO3 in only some functionals (375 to 400 °C in rev-vdW-DF2; 400 °C in optB88-vdW; 50 to 400 °C in RPBE), so that may be their error. At 50 °C that gas's vapour pressure is about 1e-21 Pa in rev-vdW-DF2, 1e-30 Pa in r²SCAN+rVV10, 1e-22 Pa in optB88-vdW and 1e2 Pa in RPBE.", "rev-vdW-DF2": 498.0, "r²SCAN+rVV10": 523.0, "optB88-vdW": 498.0}, {"member": "Ir(111)", "note": "None up to 923 K in RPBE. With shared crowding, none. The cycles already deposit from 573 K in r²SCAN+rVV10 (solid IrO2), and only the favouring of that solid keeps this from counting. How much of it would form wasn't calculated. At 325 °C rev-vdW-DF2 favours solid C after Ir(MeCp)(cod), by 0.91 eV an atom; and IrO2 after O2, by 0.40 eV an atom. The model keeps such atoms on top, for another dose to remove, so a real film may be less pure, or that solid. The precursor's carbon has no sink in the model's main runs, so any that stays shuts the face, and limits the growth by assumption. A lack of deposition by the precursor alone, or a window's upper end, is therefore no sign that it's stable. In the other limit, if its carbon can also become graphite with no barrier, which may be too easy, the precursor alone first goes on depositing at 400 °C in rev-vdW-DF2. Only bare C atoms and chains become graphite, so any other fragments can jam the face, and delay that by over 100 K. IrO2 or IrO3 leaves as fast as its vapour pressure in the model allows at 325 to 650 °C in rev-vdW-DF2; 500 to 650 °C in r²SCAN+rVV10; 325 to 650 °C in optB88-vdW. That rate is an upper bound, and the pressure can be several powers of ten off, so any etching, onset or end of growth there is unsure. Up to 400 °C the film is etched as IrO3 in only some functionals (375 to 400 °C in rev-vdW-DF2; 400 °C in optB88-vdW; 50 to 400 °C in RPBE), so that may be their error. At 50 °C that gas's vapour pressure is about 1e-21 Pa in rev-vdW-DF2, 1e-30 Pa in r²SCAN+rVV10, 1e-22 Pa in optB88-vdW and 1e2 Pa in RPBE.", "rev-vdW-DF2": 573.0, "r²SCAN+rVV10": 598.0, "optB88-vdW": 573.0}, {"member": "Ir(211)", "note": "None up to 923 K in RPBE. With shared crowding, none. At 275 °C rev-vdW-DF2 favours solid C after Ir(MeCp)(cod), by 0.87 eV an atom; and IrO2 after O2, by 0.44 eV an atom. The model keeps such atoms on top, for another dose to remove, so a real film may be less pure, or that solid. In the model all sites are alike, and each fragment and top has the best place that was found, so on this face every site can act as the step's edge, and the terraces have no paths of their own. As the precursor lands, a ligand already lets go of much of its hold on the metal, so its binding includes that, and its first barriers aren't those of the whole molecule. Whether a search finds such a form is partly chance, and can make similar precursors' binding differ by over 2 eV. The precursor's carbon has no sink in the model's main runs, so any that stays shuts the face, and limits the growth by assumption. A lack of deposition by the precursor alone, or a window's upper end, is therefore no sign that it's stable. In the other limit, if its carbon can also become graphite with no barrier, which may be too easy, the precursor alone first goes on depositing at 375 °C in rev-vdW-DF2. Only bare C atoms and chains become graphite, so any other fragments can jam the face, and delay that by over 100 K. IrO2 or IrO3 leaves as fast as its vapour pressure in the model allows at 325 to 650 °C in rev-vdW-DF2; 500 to 650 °C in r²SCAN+rVV10; 325 to 650 °C in optB88-vdW. That rate is an upper bound, and the pressure can be several powers of ten off, so any etching, onset or end of growth there is unsure. At 175 and 300 °C in r²SCAN+rVV10 the cycles don't settle, but swing, and their mean is given. Such swings need the model's uniform layer, and may not be real. Up to 400 °C the film is etched as IrO3 in only some functionals (375 to 400 °C in rev-vdW-DF2; 400 °C in optB88-vdW; 100 to 400 °C in RPBE), so that may be their error. At 100 °C that gas's vapour pressure is about 1e-16 Pa in rev-vdW-DF2, 1e-25 Pa in r²SCAN+rVV10, 1e-17 Pa in optB88-vdW and 1e3 Pa in RPBE. In rev-vdW-DF2 at 125 to 225 and 300 to 475 °C the cycles leave over 1.5 units of adsorbed oxide on each nm². It's crowded by its footprint, a rough rule on which the growth can depend strongly.", "rev-vdW-DF2": 448.0, "r²SCAN+rVV10": 448.0, "optB88-vdW": 473.0}], "agreement": {"margin": 25.0, "all methods": {"on_each_member's_sign": {"agree": 3, "disagree": 0}, "on_each_pair's_order": {"agree": 2, "disagree": 0, "too_close_to_tell": 1}}, "r²SCAN+rVV10 against rev-vdW-DF2": {"on_each_member's_sign": {"agree": 3, "disagree": 0}, "on_each_pair's_order": {"agree": 3, "disagree": 0}, "mean_difference": 16.7, "mean_absolute_difference_as_percent_of_the_mean_size": 3.3, "mean_absolute_difference_in_changes_between_members_as_percent_of_their_mean_size": 20.0}, "optB88-vdW against rev-vdW-DF2": {"on_each_member's_sign": {"agree": 3, "disagree": 0}, "on_each_pair's_order": {"agree": 2, "disagree": 0, "too_close_to_tell": 1}, "mean_difference": 8.33, "mean_absolute_difference_as_percent_of_the_mean_size": 1.6, "mean_absolute_difference_in_changes_between_members_as_percent_of_their_mean_size": 20.0}}}, {"quantity": "the lowest temperature at which one dose of the precursor by itself leaves a C atom a nm² in broken ligands, in K", "methods_and_checks": ["Our own mean-field simulations of thermal ALD on one face of the film, every 25 °C from 50 to 650 °C, with rate constants from plane-wave DFT: rev-vdW-DF2's structures and vibrations, and each functional's single points. Doses are 10 Pa of the precursor for 2 s and 100 Pa of each co-reactant for 10 s. optB88-vdW is close kin to rev-vdW-DF2, and RPBE has no dispersion, which can give a molecule a false barrier to landing. The model has only the film's own surface and buries free carbon only where a quantity says so, so it can miss the decomposition that ends a real window. It assumes that by-products never return, so that an uphill cycle can run, that a dose of Si or B limits itself, and that just one layer of a compound film can react in a cycle, and mixes freely. It also assumes that H and a co-reactant's own species don't crowd the precursor's, though in DFT's layers they do. Many windows rest on that, so a note gives rev-vdW-DF2's value with shared crowding where it differs. Each cycle has its own list of steps, whose choice can change a carbon-bearing precursor's growth hundreds of times, and decide whether there is any. A full layer can jam, since a step's products need their whole size in it, which can give a false lack of growth. Growth can be very sensitive to those sizes: making one residue 7% smaller cut one cycle's a hundredfold, and giving fragments that differ only in H their own sizes, in place of one, moved some onsets by over 200 K, in several functionals alike. Growth counts as the film's where it's near its composition, the precursor doesn't go on depositing with its residues, and no one foreign solid stays favoured, with over one atom a nm² of its foreign elements on the face, through all the doses (in unlimited growth, the precursor's) of the last cycle, or of most of the last ones where they swing. One usually is after some dose, so a real film may be impure. Growth doesn't count as self-limited where a longer dose of the precursor, or of a co-reactant with Al or Zn, was found to raise the deposit steeply, to several layers. All four functionals put every checked deposition from a halide, a carbonyl or RuO4 too far uphill, by about half of its enthalpy's mean size, so a lack of growth, or etching, may be false even where they agree. This model missed our pass mark against published processes (70% of each outcome right, and temperatures within 50 K, better than guessing their median and 75% in order). So did an earlier version, whose cases guided its changes. It ran at its own doses, on flat faces, and is fitted to no case, but wasn't built blind to any. Growth counted, self-limited or not, at any temperature that the paper tried, unless one foreign solid stayed favoured. The figures are rev-vdW-DF2's. Its new cases are too few for a pass. Of 6 processes that grew the metal, it grew it in 3, but all of those are just old cases with one more dose. In 6 that grew an oxide or a nitride, it grew no metal, but nothing else either. For 7 precursors, its temperatures of decomposition were a mean 219 K from the published ones (42% of the absolute temperature; +162 K with its sign), or 120 K (23%; +40 K) if their carbon can become graphite, against 85 K for guessing their median. Many of the published ones are only upper bounds, and one is disputed. On the old cases, which are no test of the changes, it grew the metal in 19 of the 24 that did (RPBE in 4, and rev-vdW-DF2 in 2 if every adsorbate crowds every other), and wrongly in 3 of the 11 that didn't. It was off by 78 K (16%; +58 K) in 18 lowest reported temperatures of growth, against 47 K for guessing, and by 267 K (50%; +255 K) in 8 of decomposition, or 126 K (24%; +37 K) with graphite, against 86 K. Temperatures outside 50 to 650 °C count as those ends, and without graphite 9 of the 15 precursors didn't decompose below 650 °C. Most of the processes that grew the metal burn the ligands of Ru, Rh or Ir, and none confirms the model's growth from a chloride, or of a silicide or an aluminide. The model also missed our pass mark on published processes for Co, Cu, Ni, Pt, W and four nitrides, with no silicide or aluminide among them. They were listed beforehand, but the model was then changed after runs on closely related cycles, and a few weren't calculated. In rev-vdW-DF2 it grew the metal in 13 of 15 that did (7 if every adsorbate crowds every other, and 4 in RPBE), though two of those were only a Cu precursor's own decomposition. The count stayed at 13 until more of nitrogen's steps were added, which made it 14, but that came after these results had been seen, so the gain is no test. It grew the metal in just 2 of 12 more that had been set aside as poorer tests. It grew a conducting nitride in 2 of 10 that did, and only from 450 °C. Of 28 that gave an oxide, another nitride or nothing, it wrongly grew the conductor in 11 (4 with that crowding), and nothing in 14. With O₂ or O₃ as the only co-reactant, all 12 processes of Co, Cu, Ni and W really gave oxides, but it gave the metal in 7. It was off by a mean 122 K (23% of the absolute temperature; +89 K with its sign) in 11 lowest reported temperatures of growth, most of all on the nitrides, against 79 K for guessing their median. In 11 temperatures of decomposition, many only bounds and none on Cu or Ni, it was off by 264 K (51%; +264 K), or 135 K (26%; +84 K) with graphite, against 66 K. Those figures count as 650 °C the 2 that didn't grow below that, and the 7 that didn't decompose (1 with graphite)."], "members": [{"member": "Ir(100)", "note": "None up to 923 K in RPBE. Perhaps lower in rev-vdW-DF2, r²SCAN+rVV10 and optB88-vdW. The precursor's carbon has no sink in the model's main runs, so any that stays shuts the face, and limits the growth by assumption. A lack of deposition by the precursor alone, or a window's upper end, is therefore no sign that it's stable. In the other limit, if its carbon can also become graphite with no barrier, which may be too easy, the precursor alone first goes on depositing at 325 °C in rev-vdW-DF2. Only bare C atoms and chains become graphite, so any other fragments can jam the face, and delay that by over 100 K.", "rev-vdW-DF2": 323.0, "r²SCAN+rVV10": 323.0, "optB88-vdW": 323.0}, {"member": "Ir(111)", "note": "None up to 923 K in RPBE. Perhaps lower in rev-vdW-DF2, r²SCAN+rVV10 and optB88-vdW. The precursor's carbon has no sink in the model's main runs, so any that stays shuts the face, and limits the growth by assumption. A lack of deposition by the precursor alone, or a window's upper end, is therefore no sign that it's stable. In the other limit, if its carbon can also become graphite with no barrier, which may be too easy, the precursor alone first goes on depositing at 400 °C in rev-vdW-DF2. Only bare C atoms and chains become graphite, so any other fragments can jam the face, and delay that by over 100 K.", "rev-vdW-DF2": 323.0, "r²SCAN+rVV10": 323.0, "optB88-vdW": 323.0}, {"member": "Ir(211)", "note": "Perhaps lower in rev-vdW-DF2, r²SCAN+rVV10, optB88-vdW and RPBE. In the model all sites are alike, and each fragment and top has the best place that was found, so on this face every site can act as the step's edge, and the terraces have no paths of their own. As the precursor lands, a ligand already lets go of much of its hold on the metal, so its binding includes that, and its first barriers aren't those of the whole molecule. Whether a search finds such a form is partly chance, and can make similar precursors' binding differ by over 2 eV. The precursor's carbon has no sink in the model's main runs, so any that stays shuts the face, and limits the growth by assumption. A lack of deposition by the precursor alone, or a window's upper end, is therefore no sign that it's stable. In the other limit, if its carbon can also become graphite with no barrier, which may be too easy, the precursor alone first goes on depositing at 375 °C in rev-vdW-DF2. Only bare C atoms and chains become graphite, so any other fragments can jam the face, and delay that by over 100 K.", "rev-vdW-DF2": 323.0, "r²SCAN+rVV10": 323.0, "optB88-vdW": 323.0, "RPBE": 323.0}], "agreement": {"margin": 25.0, "all methods but RPBE": {"on_each_member's_sign": {"agree": 3, "disagree": 0}, "on_each_pair's_order": {"agree": 0, "disagree": 0, "too_close_to_tell": 3}}, "all methods": {"on_each_member's_sign": {"agree": 3, "disagree": 0}, "on_each_pair's_order": {"agree": 0, "disagree": 0, "too_close_to_tell": 3}}, "r²SCAN+rVV10 against rev-vdW-DF2": {"on_each_member's_sign": {"agree": 3, "disagree": 0}, "on_each_pair's_order": {"agree": 0, "disagree": 0, "too_close_to_tell": 3}, "mean_difference": 0.0, "mean_absolute_difference_as_percent_of_the_mean_size": 0.0, "mean_absolute_difference_in_changes_between_members_as_percent_of_their_mean_size": null}, "optB88-vdW against rev-vdW-DF2": {"on_each_member's_sign": {"agree": 3, "disagree": 0}, "on_each_pair's_order": {"agree": 0, "disagree": 0, "too_close_to_tell": 3}, "mean_difference": 0.0, "mean_absolute_difference_as_percent_of_the_mean_size": 0.0, "mean_absolute_difference_in_changes_between_members_as_percent_of_their_mean_size": null}}}, {"quantity": "the lowest temperature at which the precursor by itself goes on depositing if its carbon can also become graphite with no barrier, in K", "methods_and_checks": ["Our own mean-field simulations of thermal ALD on one face of the film, every 25 °C from 50 to 650 °C, with rate constants from plane-wave DFT: rev-vdW-DF2's structures and vibrations, and each functional's single points. Doses are 10 Pa of the precursor for 2 s and 100 Pa of each co-reactant for 10 s. optB88-vdW is close kin to rev-vdW-DF2, and RPBE has no dispersion, which can give a molecule a false barrier to landing. The model has only the film's own surface and buries free carbon only where a quantity says so, so it can miss the decomposition that ends a real window. It assumes that by-products never return, so that an uphill cycle can run, that a dose of Si or B limits itself, and that just one layer of a compound film can react in a cycle, and mixes freely. It also assumes that H and a co-reactant's own species don't crowd the precursor's, though in DFT's layers they do. Many windows rest on that, so a note gives rev-vdW-DF2's value with shared crowding where it differs. Each cycle has its own list of steps, whose choice can change a carbon-bearing precursor's growth hundreds of times, and decide whether there is any. A full layer can jam, since a step's products need their whole size in it, which can give a false lack of growth. Growth can be very sensitive to those sizes: making one residue 7% smaller cut one cycle's a hundredfold, and giving fragments that differ only in H their own sizes, in place of one, moved some onsets by over 200 K, in several functionals alike. Growth counts as the film's where it's near its composition, the precursor doesn't go on depositing with its residues, and no one foreign solid stays favoured, with over one atom a nm² of its foreign elements on the face, through all the doses (in unlimited growth, the precursor's) of the last cycle, or of most of the last ones where they swing. One usually is after some dose, so a real film may be impure. Growth doesn't count as self-limited where a longer dose of the precursor, or of a co-reactant with Al or Zn, was found to raise the deposit steeply, to several layers. All four functionals put every checked deposition from a halide, a carbonyl or RuO4 too far uphill, by about half of its enthalpy's mean size, so a lack of growth, or etching, may be false even where they agree. This model missed our pass mark against published processes (70% of each outcome right, and temperatures within 50 K, better than guessing their median and 75% in order). So did an earlier version, whose cases guided its changes. It ran at its own doses, on flat faces, and is fitted to no case, but wasn't built blind to any. Growth counted, self-limited or not, at any temperature that the paper tried, unless one foreign solid stayed favoured. The figures are rev-vdW-DF2's. Its new cases are too few for a pass. Of 6 processes that grew the metal, it grew it in 3, but all of those are just old cases with one more dose. In 6 that grew an oxide or a nitride, it grew no metal, but nothing else either. For 7 precursors, its temperatures of decomposition were a mean 219 K from the published ones (42% of the absolute temperature; +162 K with its sign), or 120 K (23%; +40 K) if their carbon can become graphite, against 85 K for guessing their median. Many of the published ones are only upper bounds, and one is disputed. On the old cases, which are no test of the changes, it grew the metal in 19 of the 24 that did (RPBE in 4, and rev-vdW-DF2 in 2 if every adsorbate crowds every other), and wrongly in 3 of the 11 that didn't. It was off by 78 K (16%; +58 K) in 18 lowest reported temperatures of growth, against 47 K for guessing, and by 267 K (50%; +255 K) in 8 of decomposition, or 126 K (24%; +37 K) with graphite, against 86 K. Temperatures outside 50 to 650 °C count as those ends, and without graphite 9 of the 15 precursors didn't decompose below 650 °C. Most of the processes that grew the metal burn the ligands of Ru, Rh or Ir, and none confirms the model's growth from a chloride, or of a silicide or an aluminide. The model also missed our pass mark on published processes for Co, Cu, Ni, Pt, W and four nitrides, with no silicide or aluminide among them. They were listed beforehand, but the model was then changed after runs on closely related cycles, and a few weren't calculated. In rev-vdW-DF2 it grew the metal in 13 of 15 that did (7 if every adsorbate crowds every other, and 4 in RPBE), though two of those were only a Cu precursor's own decomposition. The count stayed at 13 until more of nitrogen's steps were added, which made it 14, but that came after these results had been seen, so the gain is no test. It grew the metal in just 2 of 12 more that had been set aside as poorer tests. It grew a conducting nitride in 2 of 10 that did, and only from 450 °C. Of 28 that gave an oxide, another nitride or nothing, it wrongly grew the conductor in 11 (4 with that crowding), and nothing in 14. With O₂ or O₃ as the only co-reactant, all 12 processes of Co, Cu, Ni and W really gave oxides, but it gave the metal in 7. It was off by a mean 122 K (23% of the absolute temperature; +89 K with its sign) in 11 lowest reported temperatures of growth, most of all on the nitrides, against 79 K for guessing their median. In 11 temperatures of decomposition, many only bounds and none on Cu or Ni, it was off by 264 K (51%; +264 K), or 135 K (26%; +84 K) with graphite, against 66 K. Those figures count as 650 °C the 2 that didn't grow below that, and the 7 that didn't decompose (1 with graphite)."], "members": [{"member": "Ir(100)", "note": "No temperature can be given in RPBE. The precursor's carbon has no sink in the model's main runs, so any that stays shuts the face, and limits the growth by assumption. A lack of deposition by the precursor alone, or a window's upper end, is therefore no sign that it's stable. In the other limit, if its carbon can also become graphite with no barrier, which may be too easy, the precursor alone first goes on depositing at 325 °C in rev-vdW-DF2. Only bare C atoms and chains become graphite, so any other fragments can jam the face, and delay that by over 100 K.", "rev-vdW-DF2": 598.0, "r²SCAN+rVV10": 623.0, "optB88-vdW": 598.0}, {"member": "Ir(111)", "note": "No temperature can be given in RPBE. With shared crowding, 648 K. The precursor's carbon has no sink in the model's main runs, so any that stays shuts the face, and limits the growth by assumption. A lack of deposition by the precursor alone, or a window's upper end, is therefore no sign that it's stable. In the other limit, if its carbon can also become graphite with no barrier, which may be too easy, the precursor alone first goes on depositing at 400 °C in rev-vdW-DF2. Only bare C atoms and chains become graphite, so any other fragments can jam the face, and delay that by over 100 K.", "rev-vdW-DF2": 673.0, "r²SCAN+rVV10": 673.0, "optB88-vdW": 773.0}, {"member": "Ir(211)", "note": "In the model all sites are alike, and each fragment and top has the best place that was found, so on this face every site can act as the step's edge, and the terraces have no paths of their own. As the precursor lands, a ligand already lets go of much of its hold on the metal, so its binding includes that, and its first barriers aren't those of the whole molecule. Whether a search finds such a form is partly chance, and can make similar precursors' binding differ by over 2 eV. The precursor's carbon has no sink in the model's main runs, so any that stays shuts the face, and limits the growth by assumption. A lack of deposition by the precursor alone, or a window's upper end, is therefore no sign that it's stable. In the other limit, if its carbon can also become graphite with no barrier, which may be too easy, the precursor alone first goes on depositing at 375 °C in rev-vdW-DF2. Only bare C atoms and chains become graphite, so any other fragments can jam the face, and delay that by over 100 K.", "rev-vdW-DF2": 648.0, "r²SCAN+rVV10": 673.0, "optB88-vdW": 648.0, "RPBE": 548.0}], "agreement": {"margin": 25.0, "all methods but RPBE": {"on_each_member's_sign": {"agree": 3, "disagree": 0}, "on_each_pair's_order": {"agree": 2, "disagree": 0, "too_close_to_tell": 1}}, "all methods": {"on_each_member's_sign": {"agree": 3, "disagree": 0}, "on_each_pair's_order": {"agree": 2, "disagree": 0, "too_close_to_tell": 1}}, "r²SCAN+rVV10 against rev-vdW-DF2": {"on_each_member's_sign": {"agree": 3, "disagree": 0}, "on_each_pair's_order": {"agree": 2, "disagree": 0, "too_close_to_tell": 1}, "mean_difference": 16.7, "mean_absolute_difference_as_percent_of_the_mean_size": 2.6, "mean_absolute_difference_in_changes_between_members_as_percent_of_their_mean_size": 33.3}, "optB88-vdW against rev-vdW-DF2": {"on_each_member's_sign": {"agree": 3, "disagree": 0}, "on_each_pair's_order": {"agree": 2, "disagree": 0, "too_close_to_tell": 1}, "mean_difference": 33.3, "mean_absolute_difference_as_percent_of_the_mean_size": 5.2, "mean_absolute_difference_in_changes_between_members_as_percent_of_their_mean_size": 133.3}}}, {"quantity": "the width of the film's window of self-limited growth up to 400 °C, in K (25 for each temperature in it)", "methods_and_checks": ["Our own mean-field simulations of thermal ALD on one face of the film, every 25 °C from 50 to 650 °C, with rate constants from plane-wave DFT: rev-vdW-DF2's structures and vibrations, and each functional's single points. Doses are 10 Pa of the precursor for 2 s and 100 Pa of each co-reactant for 10 s. optB88-vdW is close kin to rev-vdW-DF2, and RPBE has no dispersion, which can give a molecule a false barrier to landing. The model has only the film's own surface and buries free carbon only where a quantity says so, so it can miss the decomposition that ends a real window. It assumes that by-products never return, so that an uphill cycle can run, that a dose of Si or B limits itself, and that just one layer of a compound film can react in a cycle, and mixes freely. It also assumes that H and a co-reactant's own species don't crowd the precursor's, though in DFT's layers they do. Many windows rest on that, so a note gives rev-vdW-DF2's value with shared crowding where it differs. Each cycle has its own list of steps, whose choice can change a carbon-bearing precursor's growth hundreds of times, and decide whether there is any. A full layer can jam, since a step's products need their whole size in it, which can give a false lack of growth. Growth can be very sensitive to those sizes: making one residue 7% smaller cut one cycle's a hundredfold, and giving fragments that differ only in H their own sizes, in place of one, moved some onsets by over 200 K, in several functionals alike. Growth counts as the film's where it's near its composition, the precursor doesn't go on depositing with its residues, and no one foreign solid stays favoured, with over one atom a nm² of its foreign elements on the face, through all the doses (in unlimited growth, the precursor's) of the last cycle, or of most of the last ones where they swing. One usually is after some dose, so a real film may be impure. Growth doesn't count as self-limited where a longer dose of the precursor, or of a co-reactant with Al or Zn, was found to raise the deposit steeply, to several layers. All four functionals put every checked deposition from a halide, a carbonyl or RuO4 too far uphill, by about half of its enthalpy's mean size, so a lack of growth, or etching, may be false even where they agree. This model missed our pass mark against published processes (70% of each outcome right, and temperatures within 50 K, better than guessing their median and 75% in order). So did an earlier version, whose cases guided its changes. It ran at its own doses, on flat faces, and is fitted to no case, but wasn't built blind to any. Growth counted, self-limited or not, at any temperature that the paper tried, unless one foreign solid stayed favoured. The figures are rev-vdW-DF2's. Its new cases are too few for a pass. Of 6 processes that grew the metal, it grew it in 3, but all of those are just old cases with one more dose. In 6 that grew an oxide or a nitride, it grew no metal, but nothing else either. For 7 precursors, its temperatures of decomposition were a mean 219 K from the published ones (42% of the absolute temperature; +162 K with its sign), or 120 K (23%; +40 K) if their carbon can become graphite, against 85 K for guessing their median. Many of the published ones are only upper bounds, and one is disputed. On the old cases, which are no test of the changes, it grew the metal in 19 of the 24 that did (RPBE in 4, and rev-vdW-DF2 in 2 if every adsorbate crowds every other), and wrongly in 3 of the 11 that didn't. It was off by 78 K (16%; +58 K) in 18 lowest reported temperatures of growth, against 47 K for guessing, and by 267 K (50%; +255 K) in 8 of decomposition, or 126 K (24%; +37 K) with graphite, against 86 K. Temperatures outside 50 to 650 °C count as those ends, and without graphite 9 of the 15 precursors didn't decompose below 650 °C. Most of the processes that grew the metal burn the ligands of Ru, Rh or Ir, and none confirms the model's growth from a chloride, or of a silicide or an aluminide. The model also missed our pass mark on published processes for Co, Cu, Ni, Pt, W and four nitrides, with no silicide or aluminide among them. They were listed beforehand, but the model was then changed after runs on closely related cycles, and a few weren't calculated. In rev-vdW-DF2 it grew the metal in 13 of 15 that did (7 if every adsorbate crowds every other, and 4 in RPBE), though two of those were only a Cu precursor's own decomposition. The count stayed at 13 until more of nitrogen's steps were added, which made it 14, but that came after these results had been seen, so the gain is no test. It grew the metal in just 2 of 12 more that had been set aside as poorer tests. It grew a conducting nitride in 2 of 10 that did, and only from 450 °C. Of 28 that gave an oxide, another nitride or nothing, it wrongly grew the conductor in 11 (4 with that crowding), and nothing in 14. With O₂ or O₃ as the only co-reactant, all 12 processes of Co, Cu, Ni and W really gave oxides, but it gave the metal in 7. It was off by a mean 122 K (23% of the absolute temperature; +89 K with its sign) in 11 lowest reported temperatures of growth, most of all on the nitrides, against 79 K for guessing their median. In 11 temperatures of decomposition, many only bounds and none on Cu or Ni, it was off by 264 K (51%; +264 K), or 135 K (26%; +84 K) with graphite, against 66 K. Those figures count as 650 °C the 2 that didn't grow below that, and the 7 that didn't decompose (1 with graphite)."], "members": [{"member": "Ir(100)", "note": "With shared crowding, 0 K. The precursor's own deposition leaves 100 K of rev-vdW-DF2's window if its carbon can also become graphite with no barrier. At 300 °C rev-vdW-DF2 favours solid C after Ir(MeCp)(cod), by 0.84 eV an atom; and IrO2 after O2, by 0.42 eV an atom. The model keeps such atoms on top, for another dose to remove, so a real film may be less pure, or that solid. The precursor's carbon has no sink in the model's main runs, so any that stays shuts the face, and limits the growth by assumption. A lack of deposition by the precursor alone, or a window's upper end, is therefore no sign that it's stable. In the other limit, if its carbon can also become graphite with no barrier, which may be too easy, the precursor alone first goes on depositing at 325 °C in rev-vdW-DF2. Only bare C atoms and chains become graphite, so any other fragments can jam the face, and delay that by over 100 K. IrO2 or IrO3 leaves as fast as its vapour pressure in the model allows at 325 to 650 °C in rev-vdW-DF2; 500 to 650 °C in r²SCAN+rVV10; 350 to 650 °C in optB88-vdW. That rate is an upper bound, and the pressure can be several powers of ten off, so any etching, onset or end of growth there is unsure. At 250 °C in r²SCAN+rVV10; 225 °C in optB88-vdW the cycles don't settle, but swing, and their mean is given. Such swings need the model's uniform layer, and may not be real. Up to 400 °C the film is etched as IrO3 in only some functionals (375 to 400 °C in rev-vdW-DF2; 400 °C in optB88-vdW; 50 to 400 °C in RPBE), so that may be their error. At 50 °C that gas's vapour pressure is about 1e-21 Pa in rev-vdW-DF2, 1e-30 Pa in r²SCAN+rVV10, 1e-22 Pa in optB88-vdW and 1e2 Pa in RPBE.", "rev-vdW-DF2": 150.0, "r²SCAN+rVV10": 175.0, "optB88-vdW": 175.0, "RPBE": 0.0}, {"member": "Ir(111)", "note": "With shared crowding, 0 K. At 325 °C rev-vdW-DF2 favours solid C after Ir(MeCp)(cod), by 0.91 eV an atom; and IrO2 after O2, by 0.40 eV an atom. The model keeps such atoms on top, for another dose to remove, so a real film may be less pure, or that solid. The precursor's carbon has no sink in the model's main runs, so any that stays shuts the face, and limits the growth by assumption. A lack of deposition by the precursor alone, or a window's upper end, is therefore no sign that it's stable. In the other limit, if its carbon can also become graphite with no barrier, which may be too easy, the precursor alone first goes on depositing at 400 °C in rev-vdW-DF2. Only bare C atoms and chains become graphite, so any other fragments can jam the face, and delay that by over 100 K. IrO2 or IrO3 leaves as fast as its vapour pressure in the model allows at 325 to 650 °C in rev-vdW-DF2; 500 to 650 °C in r²SCAN+rVV10; 325 to 650 °C in optB88-vdW. That rate is an upper bound, and the pressure can be several powers of ten off, so any etching, onset or end of growth there is unsure. Up to 400 °C the film is etched as IrO3 in only some functionals (375 to 400 °C in rev-vdW-DF2; 400 °C in optB88-vdW; 50 to 400 °C in RPBE), so that may be their error. At 50 °C that gas's vapour pressure is about 1e-21 Pa in rev-vdW-DF2, 1e-30 Pa in r²SCAN+rVV10, 1e-22 Pa in optB88-vdW and 1e2 Pa in RPBE.", "rev-vdW-DF2": 75.0, "r²SCAN+rVV10": 100.0, "optB88-vdW": 100.0, "RPBE": 0.0}, {"member": "Ir(211)", "note": "With shared crowding, 0 K. At 275 °C rev-vdW-DF2 favours solid C after Ir(MeCp)(cod), by 0.87 eV an atom; and IrO2 after O2, by 0.44 eV an atom. The model keeps such atoms on top, for another dose to remove, so a real film may be less pure, or that solid. In the model all sites are alike, and each fragment and top has the best place that was found, so on this face every site can act as the step's edge, and the terraces have no paths of their own. As the precursor lands, a ligand already lets go of much of its hold on the metal, so its binding includes that, and its first barriers aren't those of the whole molecule. Whether a search finds such a form is partly chance, and can make similar precursors' binding differ by over 2 eV. The precursor's carbon has no sink in the model's main runs, so any that stays shuts the face, and limits the growth by assumption. A lack of deposition by the precursor alone, or a window's upper end, is therefore no sign that it's stable. In the other limit, if its carbon can also become graphite with no barrier, which may be too easy, the precursor alone first goes on depositing at 375 °C in rev-vdW-DF2. Only bare C atoms and chains become graphite, so any other fragments can jam the face, and delay that by over 100 K. IrO2 or IrO3 leaves as fast as its vapour pressure in the model allows at 325 to 650 °C in rev-vdW-DF2; 500 to 650 °C in r²SCAN+rVV10; 325 to 650 °C in optB88-vdW. That rate is an upper bound, and the pressure can be several powers of ten off, so any etching, onset or end of growth there is unsure. At 175 and 300 °C in r²SCAN+rVV10 the cycles don't settle, but swing, and their mean is given. Such swings need the model's uniform layer, and may not be real. Up to 400 °C the film is etched as IrO3 in only some functionals (375 to 400 °C in rev-vdW-DF2; 400 °C in optB88-vdW; 100 to 400 °C in RPBE), so that may be their error. At 100 °C that gas's vapour pressure is about 1e-16 Pa in rev-vdW-DF2, 1e-25 Pa in r²SCAN+rVV10, 1e-17 Pa in optB88-vdW and 1e3 Pa in RPBE. In rev-vdW-DF2 at 125 to 225 and 300 to 475 °C the cycles leave over 1.5 units of adsorbed oxide on each nm². It's crowded by its footprint, a rough rule on which the growth can depend strongly.", "rev-vdW-DF2": 175.0, "r²SCAN+rVV10": 200.0, "optB88-vdW": 200.0, "RPBE": 0.0}], "agreement": {"margin": 25.0, "all methods but RPBE": {"on_each_member's_sign": {"agree": 3, "disagree": 0}, "on_each_pair's_order": {"agree": 2, "disagree": 0, "too_close_to_tell": 1}}, "all methods": {"on_each_member's_sign": {"agree": 0, "disagree": 0, "too_close_to_tell": 3}, "on_each_pair's_order": {"agree": 0, "disagree": 0, "too_close_to_tell": 3}}, "r²SCAN+rVV10 against rev-vdW-DF2": {"on_each_member's_sign": {"agree": 3, "disagree": 0}, "on_each_pair's_order": {"agree": 2, "disagree": 0, "too_close_to_tell": 1}, "mean_difference": 25.0, "mean_absolute_difference_as_percent_of_the_mean_size": 18.8, "mean_absolute_difference_in_changes_between_members_as_percent_of_their_mean_size": 0.0}, "optB88-vdW against rev-vdW-DF2": {"on_each_member's_sign": {"agree": 3, "disagree": 0}, "on_each_pair's_order": {"agree": 2, "disagree": 0, "too_close_to_tell": 1}, "mean_difference": 25.0, "mean_absolute_difference_as_percent_of_the_mean_size": 18.8, "mean_absolute_difference_in_changes_between_members_as_percent_of_their_mean_size": 0.0}, "RPBE against rev-vdW-DF2": {"on_each_member's_sign": {"agree": 0, "disagree": 0, "too_close_to_tell": 3}, "on_each_pair's_order": {"agree": 0, "disagree": 0, "too_close_to_tell": 3}, "mean_difference": -133.0, "mean_absolute_difference_as_percent_of_the_mean_size": 100.0, "mean_absolute_difference_in_changes_between_members_as_percent_of_their_mean_size": 100.0}}}]}